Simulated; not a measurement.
{"material": "Fm-3m SrSe(100) on P-4m2 HgCdTe₂(001) [zincblende (100)]", "family": "junctions of semiconductors and insulators", "design": {"substrate": "HgCdTe2", "film": "SrSe", "fit": 1}, "method": "One abrupt interface between two stoichiometric slabs in vacuum, at 0 K, with the film strained to the substrate. Indices are on the axes of each space group's standard setting. Each crystal was relaxed beforehand in r²SCAN+rVV10 in VASP. The learned potential PET-MAD ranked its faces and endings, and with D3 chose the arrangement, and but for magnetic metals and some other magnets set the film's thinning and inner displacements and each slab's far face, which DFT holds as they are. r²SCAN+rVV10 in our DFT code (PAW, 480 eV, dipole correction) relaxed up to 6 Å on each side of the interface, and the same atoms of each slab alone, for up to three pairs of endings. The values are those of the pair with the highest work of separation less the cost of its two cuts, which is the potential's less what the bare slabs gain in DFT. Band edges are those of the unstrained bulk crystals in HSE06, plus any spin–orbit shift from r²SCAN in VASP, lined up by the atoms' potentials in each slab's middle, and followed to the interface along any field there.", "check_against_measurements": {"summary": "The valence offsets were compared with published measurements on 103 pairs, whatever face was measured, and the conduction offsets on 40, many of them derived from measured gaps. They were 0.91 and 0.93 eV off (root mean square). Half of the valence offsets were within 0.38 eV, but 19 missed by over 1 eV, and the worst by 3.9 eV. Sorted afterwards, those with a face that is said to be made neutral by a partly filled plane, or with a warning of a field, did no better than predicting no change, and those with a gap of over 6 eV were about 1.2 eV off. The work and the dipole are unchecked. About a fifth of the library was added after this comparison: most of its magnets, ordered alloys and semimetals, every crystal of over 24 atoms, and those with Pr, Nd or a noble gas.", "properties": {"valence offset": {"bar": "missed, with a mean error in a change of 0.92 eV, against a bar of 0.35 and 1.76 for predicting no change", "least_change_taken_as_resolved": "0.95 eV"}, "conduction offset": {"bar": "missed, with a mean error in a change of 0.70 eV, against a bar of 0.35 and 1.42 for predicting no change", "least_change_taken_as_resolved": "0.95 eV"}}}, "warnings": ["Spin–orbit coupling may close or invert HgCdTe₂'s gap, which these edges don't allow for, so they may be out by a few tenths of an eV.", "Under this face, HgCdTe₂'s ordered cell has planes with unlike shares of Hg and Cd, where a random alloy's are alike. So its bare levels and the values belong to this ordering and ending, and needn't be the alloy's.", "HgCdTe₂ is a small ordered cell, which stands for a crystal whose mixed atoms are usually disordered. Its gap and band edges may differ from a random one's by a few tenths of an eV.", "Nothing tests how far the two crystals would react in time, or whether this interface could be grown. Other faces, endings or oxygen contents can give very different values."], "caution": "Some of these results are doubtful; see the notes after them.", "substrate": {"formula": "HgCdTe2", "space_group": "P-4m2", "lattice_lengths_A": [4.609, 4.609, 6.555], "face": "(001)", "cells_in_the_ending": 2, "outer_planes_before_relaxing": "Hg, Te₂ at 1.6 Å", "on_the_relaxed_bare_face": "each element's outermost atom lies at a depth of 0.0 Å for Hg, 0.1 Å for Te and 1.8 Å for Cd", "hse06_gap_eV": 0.43, "r2scan_rvv10_gap_without_spin_orbit_coupling_eV": 0.29, "spin_orbit_coupling_included": true, "bare_ionisation_energy_eV": 5.07, "bare_electron_affinity_eV": 4.64}, "film": {"formula": "SrSe", "space_group": "Fm-3m", "lattice_lengths_A": [6.251, 6.251, 6.251], "face": "(100)", "cells_in_the_ending": 1, "outer_planes_before_relaxing": "SrSe, SrSe at 3.1 Å", "on_the_relaxed_bare_face": "each element's outermost atom lies at a depth of 0.0 Å for Se and 0.1 Å for Sr", "note": "The lattice lengths are the unstrained crystal's, and the bare levels the strained film's.", "hse06_gap_eV": 2.94, "r2scan_rvv10_gap_without_spin_orbit_coupling_eV": 2.6, "spin_orbit_coupling_included": true, "bare_ionisation_energy_eV": 5.05, "bare_electron_affinity_eV": 2.11}, "fit": "2 cells of SrSe(100) on 2 of HgCdTe₂(001), with [010] along [110], in 42.5 Å² and 56 atoms; the film is strained by +4.3% and +4.3% in the plane and −1.3% along its normal", "values": {"valence_offset_eV": -0.81, "conduction_offset_eV": 1.7, "work_of_separation_J_per_m2": 0.49, "shortest_distance_across_A": 2.94, "interface_dipole_eV": -0.83, "alignment": "straddling (type I), with the lower conduction edge in HgCdTe₂ and the higher valence edge in HgCdTe₂"}, "standard_errors": {}, "definitions": {"valence_offset_eV": "The film's valence edge less the substrate's.", "conduction_offset_eV": "The film's conduction edge less the substrate's.", "work_of_separation_J_per_m2": "The energy to part the interface into two relaxed slabs, with the film still strained.", "shortest_distance_across_A": "The shortest distance between an atom of the substrate and one of the film.", "interface_dipole_eV": "How far joining raises the film's levels against the substrate's, from where a common vacuum level puts them."}, "search": ["the learned potential PET-MAD, with D3's dispersion, relaxed 32 placings, and has a work of separation of 0.49 J/m² for this one", "HgCdTe₂(001) is made neutral by a partly filled outer plane, and ends, before relaxing and in 2 cells of its face, in Hg, Te₂ at 1.6 Å", "SrSe ends, before relaxing and in one cell of its face, in SrSe, SrSe at 3.1 Å", "HgCdTe₂'s indices are on its ordered cell's axes, and its (001) is the (100) face of its parent zincblende"], "other_endings": [], "bonding": "shortest distance across 2.94 Å (Se–Hg, the film's atom first); contacts within 1.17 times their covalent radii and 0.7 Å of both atoms' shortest: Se–Hg 2.4 per nm² at 2.94 Å, Sr–Te 4.7 per nm² at 3.38 Å, Sr–Hg 4.7 per nm² at 3.63–3.64 Å", "structure": {"cell_A": [[4.609, 4.609, 0.0], [-4.609, 4.609, 0.0], [0.0, 0.0, 56.0]], "symbols": "Hg Te Te Cd Cd Te Te Hg Hg Te Te Cd Cd Te Te Hg Hg Te Te Cd Cd Te Te Hg Hg Te Te Cd Cd Te Te Hg Sr Se Sr Se Sr Se Sr Se Sr Se Sr Se Sr Se Sr Se Sr Se Sr Se Sr Se Sr Se", "substrate_atoms": 32, "positions_from_the_learned_potential_A": [[0.0, 0.0, 7.07], [0.0, 6.58, 7.18], [-0.0, 2.63, 7.19], [-2.3, 6.91, 8.88], [2.3, 6.9, 8.88], [2.32, 4.6, 10.51], [-2.32, 4.6, 10.51], [0.0, 0.0, 12.16], [0.0, 4.61, 12.16], [-0.0, 6.91, 13.81], [0.0, 2.3, 13.81], [-2.3, 6.91, 15.44], [2.3, 6.91, 15.44], [2.3, 4.61, 17.07], [-2.3, 4.61, 17.07], [0.0, 0.0, 18.72], [0.0, 4.61, 18.72], [-0.0, 6.91, 20.36], [0.0, 2.3, 20.36], [-2.3, 6.91, 21.99], [2.3, 6.91, 21.99], [2.3, 4.61, 23.62], [-2.3, 4.61, 23.62], [0.0, 0.0, 25.27], [0.0, 4.61, 25.27], [-0.01, 6.9, 26.91], [-0.01, 2.32, 26.94], [-2.29, 6.84, 28.53], [2.27, 6.84, 28.53], [2.61, 4.57, 30.21], [-2.64, 4.56, 30.2], [-0.02, 4.35, 30.73], [-0.03, 7.33, 48.85], [2.27, 5.03, 48.93], [2.28, 5.03, 45.85], [-0.04, 7.33, 45.83], [-0.03, 7.33, 42.75], [2.27, 5.03, 42.75], [2.27, 5.03, 39.67], [-0.03, 7.33, 39.67], [-0.03, 7.31, 36.55], [2.29, 5.03, 36.61], [2.33, 5.03, 33.53], [-0.03, 7.24, 33.53], [-0.03, 2.72, 48.85], [-2.34, 5.03, 48.93], [-2.33, 5.03, 45.85], [-0.04, 2.72, 45.83], [-0.03, 2.72, 42.75], [-2.34, 5.03, 42.75], [-2.34, 5.03, 39.67], [-0.03, 2.72, 39.67], [-0.03, 2.75, 36.55], [-2.36, 5.03, 36.6], [-2.39, 5.03, 33.53], [-0.03, 2.78, 33.44]], "relaxed_positions_A": [[0.0, 0.0, 7.07], [0.0, 6.58, 7.18], [-0.0, 2.63, 7.19], [-2.3, 6.91, 8.88], [2.3, 6.9, 8.88], [2.32, 4.6, 10.51], [-2.32, 4.6, 10.51], [0.0, 0.0, 12.16], [0.0, 4.61, 12.16], [0.0, 6.91, 13.81], [0.0, 2.3, 13.81], [-2.3, 6.91, 15.44], [2.3, 6.91, 15.44], [2.3, 4.61, 17.07], [-2.3, 4.61, 17.07], [0.0, 0.0, 18.72], [0.0, 4.61, 18.72], [0.0, 6.91, 20.36], [0.0, 2.3, 20.36], [-2.3, 6.91, 21.99], [2.3, 6.91, 21.99], [2.3, 4.61, 23.62], [-2.3, 4.61, 23.62], [0.0, 0.0, 25.27], [0.0, 4.61, 25.27], [-0.01, 6.9, 26.89], [-0.01, 2.31, 26.92], [-2.29, 6.85, 28.54], [2.27, 6.85, 28.54], [2.59, 4.57, 30.18], [-2.62, 4.57, 30.18], [-0.01, 4.28, 30.86], [-0.02, 7.35, 48.83], [2.28, 5.04, 48.91], [2.29, 5.05, 45.84], [-0.03, 7.35, 45.81], [-0.02, 7.35, 42.73], [2.28, 5.04, 42.73], [2.28, 5.04, 39.65], [-0.02, 7.35, 39.65], [-0.02, 7.33, 36.55], [2.31, 5.04, 36.57], [2.34, 5.05, 33.52], [-0.02, 7.25, 33.5], [-0.02, 2.74, 48.83], [-2.33, 5.04, 48.91], [-2.32, 5.05, 45.84], [-0.03, 2.74, 45.81], [-0.02, 2.74, 42.73], [-2.33, 5.04, 42.73], [-2.33, 5.04, 39.65], [-0.02, 2.74, 39.65], [-0.02, 2.77, 36.56], [-2.36, 5.04, 36.57], [-2.39, 5.05, 33.52], [-0.02, 2.8, 33.41]], "largest_force_eV_per_A": 0.03}, "notes_on_the_results": {"known_limit": "Our DFT code often warns that a k-mesh, which is shifted off Γ, lacks the crystal's symmetry. For 107 bulk crystals with that warning, the HSE06 gaps were within 0.1 eV of VASP's. Its effect on the slabs is untested. ", "warnings": ["HgCdTe₂'s bare levels, and so the dipole, are those of its partly filled plane, and may be far from a real surface's. So may the line-up, where the crystals hardly bond.", "In the slab of SrSe, the elements' potentials have shifted from the bulk's by amounts that differ by 0.31 eV, and their mean places its edges.", "Alone, the slab of HgCdTe₂ has rearranged, moving an atom of Hg by 1.5 Å. Its bare levels are that slab's, and the work is measured against it."]}, "run_times": ["structure search with the learned potential PET-MAD and D3 (56 atoms): 187 s on 16 vCPUs (AMD EPYC).", "r²SCAN+rVV10 potentials and edges of a bulk crystal in our DFT code, 2 runs (2 to 4 atoms): 4 to 7 s each on 16 vCPUs (AMD EPYC, Intel Xeon).", "HSE06 band edges of a bulk crystal in our DFT code, 2 runs (2 to 4 atoms): 6 to 8 s each on 16 vCPUs (AMD EPYC).", "r²SCAN+rVV10 relaxation of a slab in our DFT code, 3 runs (24 to 56 atoms): 35 to 559 s each on 16 vCPUs (AMD EPYC, Intel Xeon).", "r²SCAN+rVV10 single point of a slab in our DFT code, 3 runs (24 to 56 atoms): 33 to 79 s each on 16 vCPUs (AMD EPYC)."]}